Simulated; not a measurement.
{"series": "Wet etching by HF₂⁻, with 3 further water molecules: MF₃–M′H₃", "what_changes": "the elements M and M′", "about": "These values are gathered from the members' own records, and the series may have further members that aren't given here. A pair of members is compared in the methods that have both. The methods disagree on it if two put it in opposite orders, each by more than any stated margin, and it's otherwise too close to tell if one is within that margin. Signs are counted likewise. A percentage is null where the mean size is within the margin. Agreement between methods doesn't show that they're right.", "quantities": [{"quantity": "the free-energy barrier at 25 °C, in kJ/mol, as the largest rise from the separate reactants, their complex or an intermediate", "methods_and_checks": ["Each cluster is a free molecule, whose name gives the bond that breaks after a dash, or as atoms 1 and 2 of its SMILES, and one step's rate isn't a film's etch rate. The functionals' values are def2-TZVPD single points by PySCF 2.15.1, in SMD water unless another continuum is named, on B3LYP-D4's structures, which a learned potential proposed, and with B3LYP-D4's vibrations. Any CCSD(T) is Psi4 1.11's DLPNO, with MP2's correction to the basis limit and ωB97M-V's solvation. The separate reactants are the cluster alone, and the etchant with its waters, each at 1 mol/L but for water, which is pure. Every method's barrier is along the path whose top is the lowest found by ωB97M-V, though it may start from a minimum beside that path, and every method's highest free energy is on that same path, which needn't be the lowest by the other methods. These calculations missed their check against measurements. ωB97M-V's barriers are 13 kJ/mol (17%) off on average for molecules in water, and order 49 of 53 clearly different pairs rightly, but its differences are about as far off as the measured ones are large. Against films' etch rates it's 27 kJ/mol (30%) off for Si, Ge and their compounds, and 44 (54%) too low for metals' oxides. It orders only 24 of 35 clear pairs of films rightly, and wrongly makes nitride faster than silica in dilute HF, and Ge slower than Si in H₂O₂."], "members": [{"member": "SiF₃–SiH₃", "note": "Associative.", "ωB97M-V": 58.4, "PBE0-D3(BJ)": 63.3, "r²SCAN-D4": 52.2, "LC-ωPBE-D3(BJ)": 77.1, "CCSD(T)": 69.9, "ωB97M-V in C-PCM": 64.1}, {"member": "SiF₃–GeH₃", "note": "Associative. Its record lists a doubt.", "ωB97M-V": 37.2, "PBE0-D3(BJ)": 44.7, "r²SCAN-D4": 35.8, "LC-ωPBE-D3(BJ)": 62.7, "ωB97M-V in C-PCM": 45.6}, {"member": "GeF₃–SiH₃", "note": "Associative.", "ωB97M-V": 142.7, "PBE0-D3(BJ)": 139.6, "r²SCAN-D4": 115.8, "LC-ωPBE-D3(BJ)": 150.8, "ωB97M-V in C-PCM": 136.5}, {"member": "GeF₃–GeH₃", "note": "Associative. Its record lists a doubt.", "ωB97M-V": 138.8, "PBE0-D3(BJ)": 140.5, "r²SCAN-D4": 117.1, "LC-ωPBE-D3(BJ)": 156.6, "ωB97M-V in C-PCM": 127.0}, {"member": "SiF₃–SnH₃", "note": "Associative. Its record lists a doubt.", "ωB97M-V": 34.6, "PBE0-D3(BJ)": 34.6, "r²SCAN-D4": 29.6, "LC-ωPBE-D3(BJ)": 36.5, "ωB97M-V in C-PCM": 34.2}, {"member": "GeF₃–SnH₃", "note": "Associative. Its record lists a doubt.", "ωB97M-V": 124.9, "PBE0-D3(BJ)": 120.2, "r²SCAN-D4": 94.8, "LC-ωPBE-D3(BJ)": 144.3, "ωB97M-V in C-PCM": 105.4}], "agreement": {"margin": 4.0, "all methods": {"on_each_member's_sign": {"agree": 6, "disagree": 0}, "on_each_pair's_order": {"agree": 13, "disagree": 1, "too_close_to_tell": 1}}, "PBE0-D3(BJ) against ωB97M-V": {"on_each_member's_sign": {"agree": 6, "disagree": 0}, "on_each_pair's_order": {"agree": 13, "disagree": 0, "too_close_to_tell": 2}, "mean_difference": 1.05, "mean_absolute_difference_as_percent_of_the_mean_size": 4.1, "mean_absolute_difference_in_changes_between_members_as_percent_of_their_mean_size": 9.5}, "r²SCAN-D4 against ωB97M-V": {"on_each_member's_sign": {"agree": 6, "disagree": 0}, "on_each_pair's_order": {"agree": 13, "disagree": 0, "too_close_to_tell": 2}, "mean_difference": -15.2, "mean_absolute_difference_as_percent_of_the_mean_size": 17.0, "mean_absolute_difference_in_changes_between_members_as_percent_of_their_mean_size": 24.6}, "LC-ωPBE-D3(BJ) against ωB97M-V": {"on_each_member's_sign": {"agree": 6, "disagree": 0}, "on_each_pair's_order": {"agree": 13, "disagree": 0, "too_close_to_tell": 2}, "mean_difference": 15.2, "mean_absolute_difference_as_percent_of_the_mean_size": 17.0, "mean_absolute_difference_in_changes_between_members_as_percent_of_their_mean_size": 16.8}, "ωB97M-V in C-PCM against ωB97M-V": {"on_each_member's_sign": {"agree": 6, "disagree": 0}, "on_each_pair's_order": {"agree": 13, "disagree": 0, "too_close_to_tell": 2}, "mean_difference": -3.97, "mean_absolute_difference_as_percent_of_the_mean_size": 9.7, "mean_absolute_difference_in_changes_between_members_as_percent_of_their_mean_size": 21.7}}}, {"quantity": "the path's highest free energy above the separate reactants at 25 °C, in kJ/mol", "methods_and_checks": ["Each cluster is a free molecule, whose name gives the bond that breaks after a dash, or as atoms 1 and 2 of its SMILES, and one step's rate isn't a film's etch rate. The functionals' values are def2-TZVPD single points by PySCF 2.15.1, in SMD water unless another continuum is named, on B3LYP-D4's structures, which a learned potential proposed, and with B3LYP-D4's vibrations. Any CCSD(T) is Psi4 1.11's DLPNO, with MP2's correction to the basis limit and ωB97M-V's solvation. The separate reactants are the cluster alone, and the etchant with its waters, each at 1 mol/L but for water, which is pure. Every method's barrier is along the path whose top is the lowest found by ωB97M-V, though it may start from a minimum beside that path, and every method's highest free energy is on that same path, which needn't be the lowest by the other methods. These calculations missed their check against measurements. ωB97M-V's barriers are 13 kJ/mol (17%) off on average for molecules in water, and order 49 of 53 clearly different pairs rightly, but its differences are about as far off as the measured ones are large. Against films' etch rates it's 27 kJ/mol (30%) off for Si, Ge and their compounds, and 44 (54%) too low for metals' oxides. It orders only 24 of 35 clear pairs of films rightly, and wrongly makes nitride faster than silica in dilute HF, and Ge slower than Si in H₂O₂."], "members": [{"member": "SiF₃–SiH₃", "ωB97M-V": 53.0, "PBE0-D3(BJ)": 60.3, "r²SCAN-D4": 39.6, "LC-ωPBE-D3(BJ)": 77.1, "CCSD(T)": 69.9, "ωB97M-V in C-PCM": 57.6}, {"member": "SiF₃–GeH₃", "ωB97M-V": 33.6, "PBE0-D3(BJ)": 42.4, "r²SCAN-D4": 28.1, "LC-ωPBE-D3(BJ)": 62.7, "ωB97M-V in C-PCM": 37.6}, {"member": "GeF₃–SiH₃", "ωB97M-V": 142.7, "PBE0-D3(BJ)": 139.6, "r²SCAN-D4": 105.5, "LC-ωPBE-D3(BJ)": 150.8, "ωB97M-V in C-PCM": 134.3}, {"member": "GeF₃–GeH₃", "ωB97M-V": 138.8, "PBE0-D3(BJ)": 140.5, "r²SCAN-D4": 113.6, "LC-ωPBE-D3(BJ)": 156.6, "ωB97M-V in C-PCM": 121.8}, {"member": "SiF₃–SnH₃", "ωB97M-V": 34.6, "PBE0-D3(BJ)": 34.6, "r²SCAN-D4": 29.6, "LC-ωPBE-D3(BJ)": 36.5, "ωB97M-V in C-PCM": 34.2}, {"member": "GeF₃–SnH₃", "ωB97M-V": 124.9, "PBE0-D3(BJ)": 120.2, "r²SCAN-D4": 94.8, "LC-ωPBE-D3(BJ)": 144.3, "ωB97M-V in C-PCM": 104.8}], "agreement": {"margin": 4.0, "all methods": {"on_each_member's_sign": {"agree": 6, "disagree": 0}, "on_each_pair's_order": {"agree": 13, "disagree": 1, "too_close_to_tell": 1}}, "PBE0-D3(BJ) against ωB97M-V": {"on_each_member's_sign": {"agree": 6, "disagree": 0}, "on_each_pair's_order": {"agree": 13, "disagree": 0, "too_close_to_tell": 2}, "mean_difference": 1.67, "mean_absolute_difference_as_percent_of_the_mean_size": 4.9, "mean_absolute_difference_in_changes_between_members_as_percent_of_their_mean_size": 10.8}, "r²SCAN-D4 against ωB97M-V": {"on_each_member's_sign": {"agree": 6, "disagree": 0}, "on_each_pair's_order": {"agree": 13, "disagree": 0, "too_close_to_tell": 2}, "mean_difference": -19.4, "mean_absolute_difference_as_percent_of_the_mean_size": 22.1, "mean_absolute_difference_in_changes_between_members_as_percent_of_their_mean_size": 26.5}, "LC-ωPBE-D3(BJ) against ωB97M-V": {"on_each_member's_sign": {"agree": 6, "disagree": 0}, "on_each_pair's_order": {"agree": 13, "disagree": 0, "too_close_to_tell": 2}, "mean_difference": 16.7, "mean_absolute_difference_as_percent_of_the_mean_size": 19.0, "mean_absolute_difference_in_changes_between_members_as_percent_of_their_mean_size": 20.0}, "ωB97M-V in C-PCM against ωB97M-V": {"on_each_member's_sign": {"agree": 6, "disagree": 0}, "on_each_pair's_order": {"agree": 13, "disagree": 0, "too_close_to_tell": 2}, "mean_difference": -6.22, "mean_absolute_difference_as_percent_of_the_mean_size": 10.3, "mean_absolute_difference_in_changes_between_members_as_percent_of_their_mean_size": 20.9}}}]}